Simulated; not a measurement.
{"reaction": "GeCl4 + SiH2Cl2 → GeCl3SiHCl2 + HCl", "what": "Silylation in the gas: the SiHCl2 of SiH2Cl2 takes the place of Cl on Ge, and that leaves with its H.", "about": "One reaction of two uncharged molecules in the gas. The first is a precursor for atomic layer or chemical vapour deposition, a fragment of one or the product of its earlier exchanges, and the other a co-reactant, etchant, by-product or radical that it may meet. Such reactions run where doses overlap, and are only analogues of those on a surface. The reaction was listed by rule, so the same pair may react faster in another way, and its molecules may never have been made. Each is taken as a monomer, though some, such as BH3 and many of Al's, dimerise. Formulas show which atoms are joined, and no multiple bonds.", "method": {"program": "PySCF 2.15.1, in Gaussian basis sets with density fitting. Elements beyond Kr have scalar-relativistic core potentials, and lighter ones no relativity.", "search": "The learned potential OrbMol-v2 searched each molecule's shapes, conformers and spins. It sought the path from random guesses with the bonds half made, and by drawing the free molecules together, and followed each saddle down on both sides. Isomers of one complex are taken to interconvert freely.", "structures": "The lowest few forms of each molecule and the lowest path's saddles were relaxed in ωB97X-D3(BJ), in def2-TZVP with def2-SVP on C and H. So were that path's intermediates, and the reactants' complex and the deepest one where the potential binds them by over 34 kJ/mol, in one whole spin. That functional also gave the harmonic vibrations (by finite differences), the dipoles, the Mayer bond orders and the Hirshfeld charges, whose free atoms are spherical, spin-restricted Hartree–Fock ones.", "energies": "Single points on those structures in def2-TZVPD, with no counterpoise correction. ωB97M-V is the main method, and each molecule has the spin that is lowest in it. Open shells are unrestricted, and so is a singlet saddle, pair's complex or molecule with a partly filled d shell, where ωB97X-D3(BJ) finds that lower. Those states were tested for stability only in that functional, from which the others start. The d⁰ molecules of Cr, Ru and Os were tested too, unless a doubt says otherwise, but are taken as open shells only where all four functionals prefer that by 8 kJ/mol or more, since exact exchange favours it. Other singlet molecules are restricted and untested. r²SCAN has no exact exchange, and usually puts barriers too low. Spin–orbit coupling is left out, but for the levels of free O, OH and halogen atoms, which are from separate first-order PBE0 runs in our DFT code.", "CCSD(T)": "On restricted Hartree–Fock orbitals with a frozen core, in def2-TZVPP, plus MP2's change on going to def2-QZVPP. It isn't extrapolated to a complete basis. Transition metals' outer s and p shells, and the d shells of Ga to Br and In to I, are correlated in these valence bases with no counterpoise correction, which overbinds their saddles and complexes (by up to 26 kJ/mol, or 39%, in a few tests in MP2).", "thermal_terms": "Ideal gases at 1 bar, of rigid rotors with unscaled harmonic vibrations, each in one conformer. The entropy of modes under about 100 cm⁻¹ is damped by Grimme's formula. All the methods share these terms.", "rates": "Transition-state theory from the free reactants over each saddle, with Eckart's tunnelling. That is in series with their meeting, as hard spheres 5 Å across, and with the products' parting, by detailed balance with such a meeting (or for a single product, with its falling apart at kT/h). They're forward rates, in the limit of high pressure, with any complex in a steady state. An error of 10 kJ/mol changes one eightfold at 300 °C. The shared entropies' error can be tenfold too, and isn't in the spread."}, "known_errors": ["Against measurements on small molecules, ωB97M-V missed three of our five marks. Its reaction enthalpies are off by 7 kJ/mol on average (8%) in 27 cases with no transition metal, which passed, and by 20 (24%) in 14 with one, which missed. Its 16 rates of abstraction are off threefold on average, which passed. Its 12 other rates are off twentyfold, and their changes between like cases by 106%, which missed. The worst are its only two of transition metals: Ti(NMe2)4 with NH3 is ten million times too slow, for no known reason, and Fe(CO)4 with H2, which changes spin, 20,000 times too fast. Its 20 activation energies are off by 7 kJ/mol (42%), which missed. In that order CCSD(T), which lacks that Ti case, is off by 6%, 16%, elevenfold, eightfold and 21%. Four more cases have no calculated rate. Nearly all the rates are of silanes and germanes, and none is of Mo, W, Ru, Rh or Ir, nor of an exchange between centres, a silylation, an addition to an oxo or a transfer of O.", "In 47 random cases with a rate, most of them small, a separate search from other random starts gave one over ten times higher in 1 (2%), by 300,000 times, and over ten times lower in 2.", "DFT refines only the potential's lowest saddle for a stage, unless that fails. "], "molecules": {"GeCl4": {"spin": "singlet", "reacting_bonds": ["Ge–Cl 2.11 Å, order 1.12"], "charges_e": ["Ge +0.42"], "dipole_D": 0.0, "symmetry_number": 12}, "SiH2Cl2": {"spin": "singlet", "reacting_bonds": ["H–Si 1.47 Å, order 0.94"], "dipole_D": 1.23, "symmetry_number": 2}, "GeCl3SiHCl2": {"spin": "singlet", "reacting_bonds": ["Ge–Si 2.36 Å, order 0.84"], "charges_e": ["Ge +0.31"], "dipole_D": 1.92, "symmetry_number": 1}, "HCl": {"spin": "singlet", "reacting_bonds": ["H–Cl 1.28 Å, order 0.99"], "dipole_D": 1.26, "symmetry_number": 1}}, "reaction_enthalpy_at_298_K_kJ_mol": {"ωB97M-V": 46.8, "PW6B95-D3(BJ)": 42.4, "PBE0-D3(BJ)": 36.5, "r²SCAN-D4": 43.5, "CCSD(T)": 44.8, "range": "10.3 kJ/mol, 24% of their mean size", "signs": "agree"}, "of_which_zero_point_kJ_mol": -5.6, "reaction_entropy_at_298_K_J_mol_K": 0.3, "ωB97M-V_reaction_free_energy_at_1_bar_kJ_mol": {"100 °C": 47.6, "200 °C": 48.7, "300 °C": 49.9, "400 °C": 51.1}, "paths": [{"whole_spin": "singlet", "tries": 192, "path": "The lowest found. A lower one may exist.", "stages": [{"saddle_between": "the reactants' complex and the products' complex, by descents in DFT", "imaginary_mode_cm-1": "1188i", "enthalpy_over_the_free_reactants_at_298_K_kJ_mol": {"ωB97M-V": 257.2, "PW6B95-D3(BJ)": 239.3, "PBE0-D3(BJ)": 225.6, "r²SCAN-D4": 224.7, "CCSD(T)": 261.7, "range": "37.0 kJ/mol, 15% of their mean size", "signs": "agree"}, "of_which_zero_point_kJ_mol": -6.1, "entropy_at_298_K_J_mol_K": -148.2, "parting": ["Ge–Cl 2.53 Å, order 0.53", "H–Si 1.78 Å, order 0.32"], "forming": ["Ge–Si 2.70 Å, order 0.46", "H–Cl 1.68 Å, order 0.33"], "other_bonds_between_the_two": ["Ge–H 1.76 Å, order 0.24", "Cl–Si 3.43 Å, order 0.13"], "charge_on_the_first_reactants_atoms_e": -0.15, "structure_Å": "Cl 0.00 0.00 0.00; Ge 0.55 0.10 2.03; Cl 2.58 -0.02 2.59; Cl -0.15 -1.84 2.72; Cl 0.75 2.62 1.85; Cl -0.16 0.22 5.55; Si -1.24 0.76 3.93; H -0.18 1.54 2.74; H -2.32 -0.17 3.57; Cl -2.03 2.60 4.21"}]}], "rates": {"°C": [100, 200, 300, 400], "log10_rate_constant_cm3_per_molecule_and_s": {"ωB97M-V": [-49.8, -42.3, -37.3, -33.8], "PW6B95-D3(BJ)": [-47.3, -40.3, -35.7, -32.4], "PBE0-D3(BJ)": [-45.4, -38.8, -34.5, -31.4], "r²SCAN-D4": [-45.3, -38.7, -34.4, -31.3], "CCSD(T)": [-50.4, -42.8, -37.7, -34.2], "range": [5.1, 4.1, 3.3, 2.9]}, "ωB97M-V_log10_chance_per_collision": [-40.2, -32.8, -27.9, -24.4], "ωB97M-V_limited_at_300_°C_by": "a saddle", "ωB97M-V_tunnelling_factor_at_the_highest_saddle": [2.9, 1.8, 1.5, 1.3]}, "run_times": ["search over shapes, conformers and spins, with the learned potential OrbMol-v2, 4 runs (2 to 8 atoms): 10 to 17 s each on 4 vCPUs (AMD EPYC, Intel Xeon).", "ωB97X-D3(BJ) relaxations and vibrations, and single points in four functionals, in PySCF, 2 runs (5 to 8 atoms): 176 to 682 s each on 8 vCPUs (AMD EPYC).", "ωB97X-D3(BJ) relaxations and vibrations, and single points in four functionals, in PySCF, 2 runs (2 to 5 atoms): 8 to 66 s each on 4 vCPUs (AMD EPYC).", "search for a reaction's path, with the learned potential OrbMol-v2, 2 runs (10 atoms): 206 to 445 s each on 16 vCPUs (AMD EPYC).", "ωB97X-D3(BJ) saddle search and vibrations, and single points in four functionals, in PySCF (10 atoms): 2,246 s on 16 vCPUs (AMD EPYC).", "CCSD(T) in a triple-zeta basis, and MP2 in that and a quadruple-zeta one, in PySCF (10 atoms): 1,813 s on 32 vCPUs (AMD EPYC).", "CCSD(T) in a triple-zeta basis, and MP2 in that and a quadruple-zeta one, in PySCF (5 atoms): 247 s on 8 vCPUs (AMD EPYC).", "CCSD(T) in a triple-zeta basis, and MP2 in that and a quadruple-zeta one, in PySCF, 2 runs (2 to 5 atoms): 4 to 63 s each on 4 vCPUs (AMD EPYC).", "CCSD(T) in a triple-zeta basis, and MP2 in that and a quadruple-zeta one, in PySCF (8 atoms): 817 s on 16 vCPUs (Intel Xeon)."]}